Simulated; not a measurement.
{"material": "P6₃mc InN(10-10) on R-3 CaPtF₆(01-12)", "family": "junctions of semiconductors and insulators", "design": {"substrate": "CaPtF6", "film": "InN", "fit": 1}, "method": "One abrupt interface between two stoichiometric slabs in vacuum, at 0 K, with the film strained to the substrate. Indices are on the axes of each space group's standard setting. Each crystal was relaxed beforehand in r²SCAN+rVV10 in VASP. The learned potential PET-MAD ranked its faces and endings, and with D3 chose the arrangement, and but for magnetic metals and some other magnets set the film's thinning and inner displacements and each slab's far face, which DFT holds as they are. r²SCAN+rVV10 in our DFT code (PAW, 480 eV, dipole correction) relaxed up to 6 Å on each side of the interface, and the same atoms of each slab alone, for up to three pairs of endings. The values are those of the pair with the highest work of separation less the cost of its two cuts, which is the potential's less what the bare slabs gain in DFT. Band edges are those of the unstrained bulk crystals in HSE06, plus any spin–orbit shift from r²SCAN in VASP, lined up by the atoms' potentials in each slab's middle, and followed to the interface along any field there.", "check_against_measurements": {"summary": "The valence offsets were compared with published measurements on 103 pairs, whatever face was measured, and the conduction offsets on 40, many of them derived from measured gaps. They were 0.91 and 0.93 eV off (root mean square). Half of the valence offsets were within 0.38 eV, but 19 missed by over 1 eV, and the worst by 3.9 eV. Sorted afterwards, those with a face that is said to be made neutral by a partly filled plane, or with a warning of a field, did no better than predicting no change, and those with a gap of over 6 eV were about 1.2 eV off. The work and the dipole are unchecked. About a fifth of the library was added after this comparison: most of its magnets, ordered alloys and semimetals, every crystal of over 24 atoms, and those with Pr, Nd or a noble gas.", "properties": {"valence offset": {"bar": "missed, with a mean error in a change of 0.92 eV, against a bar of 0.35 and 1.76 for predicting no change", "least_change_taken_as_resolved": "0.95 eV"}, "conduction offset": {"bar": "missed, with a mean error in a change of 0.70 eV, against a bar of 0.35 and 1.42 for predicting no change", "least_change_taken_as_resolved": "0.95 eV"}}}, "known_limit": "Our DFT code often warns that a k-mesh, which is shifted off Γ, lacks the crystal's symmetry. For 107 bulk crystals with that warning, the HSE06 gaps were within 0.1 eV of VASP's. Its effect on the slabs is untested.", "warnings": ["Nothing tests how far the two crystals would react in time, or whether this interface could be grown. Other faces, endings or oxygen contents can give very different values."], "caution": "Some of these results are doubtful; see the notes after them.", "substrate": {"formula": "CaPtF6", "space_group": "R-3", "lattice_lengths_A": [5.068, 5.068, 14.946], "face": "(01-12)", "cells_in_the_ending": 1, "outer_planes_before_relaxing": "F, F₂ at 1.1 Å, CaPt at 1.7 Å, F₂ at 2.4 Å", "on_the_relaxed_bare_face": "each element's outermost atom lies at a depth of 0.0 Å for F, 1.3 Å for Pt and 1.4 Å for Ca", "hse06_gap_eV": 4.65, "r2scan_rvv10_gap_without_spin_orbit_coupling_eV": 3.16, "spin_orbit_coupling_included": true, "bare_ionisation_energy_eV": 8.86, "bare_electron_affinity_eV": 4.21}, "film": {"formula": "InN", "space_group": "P6_3mc", "lattice_lengths_A": [3.54, 3.54, 5.723], "face": "(10-10)", "cells_in_the_ending": 1, "outer_planes_before_relaxing": "InN, InN at 1.0 Å", "on_the_relaxed_bare_face": "each element's outermost atom lies at a depth of 0.0 Å for N and 0.3 Å for In", "note": "The lattice lengths are the unstrained crystal's, and the bare levels the strained film's.", "hse06_gap_eV": 0.68, "r2scan_rvv10_gap_without_spin_orbit_coupling_eV": 0.04, "spin_orbit_coupling_included": true, "bare_ionisation_energy_eV": 6.0, "bare_electron_affinity_eV": 5.31}, "fit": "3 cells of InN(10-10) on 2 of CaPtF₆(01-12), with [0001] along [01-1-1], in 58.6 Å² and 176 atoms; the film is strained by +0.9% and −4.6% in the plane and +1.9% along its normal", "values": {"valence_offset_eV": 2.42, "conduction_offset_eV": -1.55, "work_of_separation_J_per_m2": 1.0, "shortest_distance_across_A": 2.2, "interface_dipole_eV": -0.44, "alignment": "straddling (type I), with the lower conduction edge in InN and the higher valence edge in InN"}, "standard_errors": {}, "definitions": {"valence_offset_eV": "The film's valence edge less the substrate's.", "conduction_offset_eV": "The film's conduction edge less the substrate's.", "work_of_separation_J_per_m2": "The energy to part the interface into two relaxed slabs, with the film still strained.", "shortest_distance_across_A": "The shortest distance between an atom of the substrate and one of the film.", "interface_dipole_eV": "How far joining raises the film's levels against the substrate's, from where a common vacuum level puts them."}, "search": ["the learned potential PET-MAD, with D3's dispersion, relaxed 32 placings, and has a work of separation of 1.06 J/m² for this one", "CaPtF₆ ends, before relaxing and in one cell of its face, in F, F₂ at 1.1 Å, CaPt at 1.7 Å, F₂ at 2.4 Å", "InN ends, before relaxing and in one cell of its face, in InN, InN at 1.0 Å"], "other_endings": [], "bonding": "shortest distance across 2.20 Å (In–F, the film's atom first); contacts within 1.17 times their covalent radii and 0.7 Å of both atoms' shortest: In–F 3.4 per nm² at 2.20–2.25 Å, N–Ca 3.4 per nm² at 2.52–2.53 Å", "structure": {"cell_A": [[0.0, 5.777, 0.0], [-10.135, 0.0, 0.0], [0.0, 0.0, 56.0]], "symbols": "F F F Ca Pt F F F F F F Ca Pt F F F F F F Ca Pt F F F F F F Ca Pt F F F F F F Ca Pt F F F F F F Ca Pt F F F F F F Ca Pt F F F F F F Ca Pt F F F F F F Ca Pt F F F F F F Ca Pt F F F In N In N In N In N In N In N In N In N In N In N In N In N In N In N In N In N In N In N In N In N In N In N In N In N In N In N In N In N In N In N In N In N In N In N In N In N In N In N In N In N In N In N In N In N In N In N In N In N", "substrate_atoms": 80, "positions_from_the_learned_potential_A": [[-1.6, 0.22, 6.64], [-4.0, 0.81, 7.7], [-3.18, 3.91, 7.65], [-4.93, 2.68, 8.43], [-2.44, 5.6, 8.3], [-1.72, 1.51, 8.94], [-0.89, 4.61, 8.88], [-3.29, 5.18, 10.04], [-4.18, 2.33, 10.46], [-1.55, 2.97, 11.49], [-0.71, 0.3, 11.53], [-2.53, 4.89, 12.16], [-5.07, 2.0, 12.16], [-4.36, 3.7, 12.78], [-3.5, 1.04, 12.82], [-0.86, 1.67, 13.88], [-1.68, 4.55, 14.23], [-4.1, 5.18, 15.29], [-3.24, 2.52, 15.33], [-5.07, 1.33, 15.94], [-2.53, 4.22, 15.94], [-1.83, 0.15, 16.56], [-0.97, 3.27, 16.6], [-3.39, 3.89, 17.66], [-4.21, 1.0, 18.01], [-1.56, 1.62, 19.07], [-0.71, 4.74, 19.11], [-2.53, 3.56, 19.66], [-5.06, 0.66, 19.73], [-4.35, 2.37, 20.33], [-3.49, 5.49, 20.35], [-0.77, 0.33, 21.5], [-1.69, 3.1, 21.75], [-4.15, 4.04, 22.72], [-3.59, 1.27, 22.79], [-5.29, 0.07, 23.62], [-2.72, 2.91, 23.35], [-1.85, 4.51, 24.04], [-1.3, 1.81, 24.18], [-3.79, 2.75, 25.0], [-6.67, 0.22, 6.64], [-9.07, 0.81, 7.7], [-8.25, 3.91, 7.65], [-9.99, 2.68, 8.43], [-7.51, 5.6, 8.3], [-6.79, 1.51, 8.94], [-5.95, 4.61, 8.88], [-8.35, 5.18, 10.04], [-9.25, 2.33, 10.46], [-6.61, 2.97, 11.49], [-5.78, 0.3, 11.53], [-7.6, 4.89, 12.16], [-10.14, 2.0, 12.16], [-9.43, 3.7, 12.78], [-8.57, 1.04, 12.82], [-5.92, 1.67, 13.88], [-6.75, 4.55, 14.23], [-9.17, 5.18, 15.29], [-8.31, 2.52, 15.33], [-10.14, 1.33, 15.94], [-7.6, 4.22, 15.94], [-6.89, 0.15, 16.56], [-6.04, 3.27, 16.6], [-8.46, 3.89, 17.66], [-9.28, 1.0, 18.01], [-6.63, 1.62, 19.07], [-5.78, 4.74, 19.11], [-7.6, 3.56, 19.66], [-10.12, 0.66, 19.73], [-9.39, 2.36, 20.31], [-8.52, 5.51, 20.32], [-5.9, 0.31, 21.47], [-6.7, 3.08, 21.78], [-9.29, 3.98, 22.36], [-8.51, 1.31, 22.87], [-0.0, 5.72, 23.64], [-7.88, 3.08, 23.3], [-7.31, 4.87, 23.81], [-6.39, 2.2, 24.32], [-9.18, 3.24, 24.79], [-5.95, 4.9, 49.02], [-5.95, 2.91, 49.36], [-4.26, 2.23, 48.33], [-4.26, 0.08, 48.22], [-7.64, 5.1, 46.14], [-7.64, 2.95, 46.23], [-5.95, 2.25, 45.13], [-5.95, 0.09, 45.1], [-5.95, 5.12, 43.08], [-5.95, 2.96, 43.09], [-4.26, 2.23, 41.99], [-4.26, 0.07, 41.98], [-7.64, 5.12, 39.96], [-7.64, 2.96, 39.97], [-5.95, 2.23, 38.87], [-5.95, 0.07, 38.86], [-5.95, 5.12, 36.83], [-5.95, 2.96, 36.85], [-4.26, 2.23, 35.75], [-4.26, 0.07, 35.73], [-7.64, 5.12, 33.71], [-7.64, 2.96, 33.72], [-5.95, 2.23, 32.62], [-5.95, 0.07, 32.61], [-5.99, 5.14, 30.56], [-5.98, 2.98, 30.63], [-4.28, 2.22, 29.61], [-4.28, 0.08, 29.53], [-7.63, 5.14, 27.2], [-7.62, 3.0, 27.46], [-5.92, 2.1, 26.58], [-5.86, 0.05, 26.22], [-9.33, 4.9, 49.02], [-9.33, 2.91, 49.36], [-7.64, 2.23, 48.33], [-7.64, 0.08, 48.22], [-0.88, 5.1, 46.14], [-0.88, 2.95, 46.23], [-9.33, 2.25, 45.13], [-9.33, 0.09, 45.1], [-9.33, 5.12, 43.08], [-9.33, 2.96, 43.09], [-7.64, 2.23, 41.99], [-7.64, 0.07, 41.98], [-0.88, 5.12, 39.96], [-0.88, 2.96, 39.97], [-9.33, 2.23, 38.87], [-9.33, 0.07, 38.86], [-9.33, 5.12, 36.83], [-9.33, 2.96, 36.85], [-7.64, 2.23, 35.75], [-7.64, 0.07, 35.73], [-0.88, 5.12, 33.71], [-0.88, 2.96, 33.72], [-9.33, 2.23, 32.62], [-9.33, 0.07, 32.61], [-9.29, 5.15, 30.55], [-9.31, 2.98, 30.61], [-7.63, 2.23, 29.51], [-7.64, 0.07, 29.36], [-0.86, 5.15, 27.4], [-0.87, 3.01, 27.54], [-9.34, 2.11, 26.62], [-9.38, 0.08, 26.19], [-2.57, 4.9, 49.02], [-2.57, 2.91, 49.36], [-0.88, 2.23, 48.33], [-0.88, 0.08, 48.22], [-4.26, 5.1, 46.14], [-4.26, 2.95, 46.23], [-2.57, 2.25, 45.13], [-2.57, 0.09, 45.1], [-2.57, 5.12, 43.08], [-2.57, 2.96, 43.09], [-0.88, 2.23, 41.99], [-0.88, 0.07, 41.98], [-4.26, 5.12, 39.96], [-4.26, 2.96, 39.97], [-2.57, 2.23, 38.87], [-2.57, 0.07, 38.86], [-2.57, 5.12, 36.83], [-2.57, 2.96, 36.85], [-0.88, 2.23, 35.75], [-0.88, 0.07, 35.73], [-4.26, 5.12, 33.71], [-4.26, 2.96, 33.72], [-2.57, 2.23, 32.62], [-2.57, 0.07, 32.61], [-2.56, 5.14, 30.57], [-2.57, 2.98, 30.63], [-0.87, 2.23, 29.57], [-0.86, 0.08, 29.49], [-4.29, 5.12, 27.46], [-4.31, 2.98, 27.62], [-2.58, 2.11, 26.73], [-2.59, 0.08, 26.52]], "relaxed_positions_A": [[-1.6, 0.22, 6.64], [-4.0, 0.81, 7.7], [-3.18, 3.91, 7.65], [-4.93, 2.68, 8.43], [-2.44, 5.6, 8.3], [-1.72, 1.51, 8.94], [-0.89, 4.61, 8.88], [-3.29, 5.18, 10.04], [-4.18, 2.33, 10.46], [-1.55, 2.97, 11.49], [-0.71, 0.3, 11.53], [-2.53, 4.89, 12.16], [-5.07, 2.0, 12.16], [-4.36, 3.7, 12.78], [-3.5, 1.04, 12.82], [-0.86, 1.67, 13.88], [-1.68, 4.55, 14.23], [-4.1, 5.18, 15.29], [-3.24, 2.52, 15.33], [-5.07, 1.33, 15.94], [-2.53, 4.22, 15.94], [-1.83, 0.15, 16.56], [-0.97, 3.27, 16.6], [-3.39, 3.89, 17.66], [-4.21, 1.0, 18.01], [-1.56, 1.62, 19.07], [-0.71, 4.74, 19.11], [-2.53, 3.56, 19.67], [-5.06, 0.66, 19.73], [-4.36, 2.37, 20.32], [-3.48, 5.5, 20.33], [-0.77, 0.31, 21.48], [-1.7, 3.04, 21.69], [-4.16, 4.06, 22.67], [-3.63, 1.3, 22.8], [-5.25, 0.05, 23.73], [-2.73, 2.93, 23.3], [-1.84, 4.54, 23.89], [-1.31, 1.84, 24.11], [-3.8, 2.87, 24.93], [-6.67, 0.22, 6.64], [-9.07, 0.81, 7.7], [-8.25, 3.91, 7.65], [-9.99, 2.68, 8.43], [-7.51, 5.6, 8.3], [-6.79, 1.51, 8.94], [-5.95, 4.61, 8.88], [-8.35, 5.18, 10.04], [-9.25, 2.33, 10.46], [-6.61, 2.97, 11.49], [-5.78, 0.3, 11.53], [-7.6, 4.89, 12.16], [-10.14, 2.0, 12.16], [-9.43, 3.7, 12.78], [-8.57, 1.04, 12.82], [-5.92, 1.67, 13.88], [-6.75, 4.55, 14.23], [-9.17, 5.18, 15.29], [-8.31, 2.52, 15.33], [-10.14, 1.33, 15.94], [-7.6, 4.22, 15.94], [-6.89, 0.15, 16.56], [-6.04, 3.27, 16.6], [-8.46, 3.89, 17.66], [-9.28, 1.0, 18.01], [-6.63, 1.62, 19.07], [-5.78, 4.74, 19.11], [-7.6, 3.56, 19.68], [-10.13, 0.66, 19.73], [-9.4, 2.36, 20.3], [-8.52, 5.53, 20.3], [-5.88, 0.31, 21.47], [-6.73, 3.06, 21.74], [-9.29, 4.02, 22.33], [-8.56, 1.34, 22.83], [0.03, 5.73, 23.72], [-7.9, 3.1, 23.25], [-7.29, 4.87, 23.73], [-6.44, 2.2, 24.24], [-9.17, 3.27, 24.74], [-5.98, 4.93, 48.98], [-5.98, 2.93, 49.33], [-4.29, 2.25, 48.29], [-4.29, 0.11, 48.18], [-7.67, 5.13, 46.1], [-7.67, 2.98, 46.2], [-5.98, 2.28, 45.09], [-5.98, 0.11, 45.06], [-5.98, 5.15, 43.04], [-5.98, 2.99, 43.06], [-4.29, 2.26, 41.96], [-4.29, 0.1, 41.94], [-7.66, 5.15, 39.92], [-7.66, 2.99, 39.93], [-5.98, 2.26, 38.83], [-5.98, 0.1, 38.82], [-5.98, 5.15, 36.79], [-5.98, 2.99, 36.81], [-4.29, 2.26, 35.71], [-4.29, 0.1, 35.7], [-7.66, 5.15, 33.67], [-7.66, 2.99, 33.68], [-5.98, 2.26, 32.59], [-5.98, 0.1, 32.57], [-6.02, 5.17, 30.53], [-6.01, 3.01, 30.59], [-4.31, 2.24, 29.58], [-4.31, 0.1, 29.48], [-7.67, 5.16, 27.19], [-7.65, 3.01, 27.43], [-5.95, 2.1, 26.58], [-5.9, 0.05, 26.18], [-9.36, 4.93, 48.98], [-9.36, 2.93, 49.33], [-7.66, 2.25, 48.29], [-7.67, 0.11, 48.18], [-0.91, 5.13, 46.1], [-0.91, 2.98, 46.2], [-9.35, 2.28, 45.09], [-9.36, 0.11, 45.06], [-9.35, 5.15, 43.04], [-9.35, 2.99, 43.06], [-7.66, 2.26, 41.96], [-7.66, 0.1, 41.94], [-0.91, 5.15, 39.92], [-0.91, 2.99, 39.93], [-9.35, 2.26, 38.83], [-9.35, 0.1, 38.82], [-9.35, 5.15, 36.79], [-9.35, 2.99, 36.81], [-7.66, 2.26, 35.71], [-7.66, 0.1, 35.7], [-0.91, 5.15, 33.67], [-0.91, 2.99, 33.68], [-9.35, 2.26, 32.59], [-9.35, 0.1, 32.57], [-9.33, 5.17, 30.51], [-9.34, 3.01, 30.57], [-7.66, 2.26, 29.48], [-7.67, 0.1, 29.32], [-0.92, 5.17, 27.34], [-0.91, 3.03, 27.49], [-9.38, 2.11, 26.6], [-9.4, 0.09, 26.13], [-2.6, 4.93, 48.98], [-2.6, 2.93, 49.33], [-0.91, 2.25, 48.29], [-0.91, 0.11, 48.18], [-4.29, 5.13, 46.1], [-4.29, 2.98, 46.2], [-2.6, 2.28, 45.09], [-2.6, 0.11, 45.06], [-2.6, 5.15, 43.04], [-2.6, 2.99, 43.06], [-0.91, 2.26, 41.96], [-0.91, 0.1, 41.94], [-4.29, 5.15, 39.92], [-4.29, 2.99, 39.93], [-2.6, 2.26, 38.83], [-2.6, 0.1, 38.82], [-2.6, 5.15, 36.79], [-2.6, 2.99, 36.81], [-0.91, 2.26, 35.71], [-0.91, 0.1, 35.7], [-4.29, 5.15, 33.67], [-4.29, 2.99, 33.68], [-2.6, 2.26, 32.59], [-2.6, 0.1, 32.57], [-2.59, 5.17, 30.54], [-2.59, 3.01, 30.58], [-0.9, 2.26, 29.53], [-0.9, 0.11, 29.43], [-4.3, 5.13, 27.42], [-4.33, 2.99, 27.58], [-2.62, 2.09, 26.69], [-2.64, 0.07, 26.36]], "largest_force_eV_per_A": 0.204}, "notes_on_the_results": {"warnings": ["r²SCAN all but closes InN's gap, so its edges are less sure.", "Alone, the slab of CaPtF₆ has rearranged, moving an atom of F by 1.5 Å, much as in the joined cell. Its bare levels are that slab's, and the work is measured against it."]}, "run_times": ["structure search with the learned potential PET-MAD and D3 (176 atoms): 415 s on 16 vCPUs (AMD EPYC).", "r²SCAN+rVV10 potentials and edges of a bulk crystal in our DFT code, 2 runs (4 to 8 atoms): 4 to 10 s each on 16 vCPUs (AMD EPYC, Intel Xeon).", "HSE06 band edges of a bulk crystal in our DFT code, 2 runs (4 to 8 atoms): 6 to 7 s each on 16 vCPUs (AMD EPYC).", "r²SCAN+rVV10 relaxation of a slab in our DFT code, 3 runs (80 to 176 atoms): 101 to 1,356 s each on 16 vCPUs (AMD EPYC, Intel Xeon).", "r²SCAN+rVV10 single point of a slab in our DFT code, 3 runs (80 to 176 atoms): 29 to 230 s each on 16 vCPUs (AMD EPYC)."]}